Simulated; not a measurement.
{"series": "Ordered monolayers: R = phenyl; bare rutile GeO₂(110); 3.74 molecules per nm²", "what_changes": "the head", "about": "These values are gathered from the members' own records, and the series may have further members that aren't given here. A pair of members is compared in the methods that have both. The methods disagree on it if two put it in opposite orders, each by more than any stated margin, and it's otherwise too close to tell if one is within that margin. Signs are counted likewise. A percentage is null where the mean size is within the margin. Agreement between methods doesn't show that they're right.", "quantities": [{"quantity": "the energy of the equation, per molecule, in eV", "methods_and_checks": ["Plane-wave PAW DFT in VASP 6.6.1, at 0 K with no vibrations. rev-vdW-DF2 relaxed the structures, and r²SCAN+rVV10, optB88-vdW and BEEF-vdW are single points on those. These calculations missed our marks against measured monolayers, as their changes of work function are off by 69 to 87%, mostly too negative, and their energies are unchecked. A second, harder search of 55 random layers found a packing over 0.1 eV lower for 3 of them, by up to 0.3 eV (16%). It moved their changes of work function, which depend strongly on the packing, by about 0.14 eV (12%) on average, and by up to 1.6 eV."], "members": [{"member": "R–COOH → RCOO* + H*", "rev-vdW-DF2": -2.13, "r²SCAN+rVV10": -2.46, "optB88-vdW": -2.35, "BEEF-vdW": -1.63}, {"member": "R–NH₂ → RNH₂*", "note": "Not every molecule has a bond to the face, going by distances.", "rev-vdW-DF2": -1.61, "r²SCAN+rVV10": -1.83, "optB88-vdW": -1.82, "BEEF-vdW": -1.12}, {"member": "R–OH → RO* + H*", "rev-vdW-DF2": -1.49, "r²SCAN+rVV10": -1.7, "optB88-vdW": -1.68}, {"member": "R–PO(OH)₂ → RPO₃H* + H*", "note": "A proton has passed between the cell's heads, which hold 0 and 2 acidic H, so the equation gives only their average form.", "rev-vdW-DF2": -2.82, "r²SCAN+rVV10": -3.27, "optB88-vdW": -3.09, "BEEF-vdW": -2.05}, {"member": "R–SH → RS* + H*", "rev-vdW-DF2": -1.33, "r²SCAN+rVV10": -1.51, "optB88-vdW": -1.49}, {"member": "R–SO₃H → RSO₃* + H*", "rev-vdW-DF2": -2.25, "r²SCAN+rVV10": -2.68, "optB88-vdW": -2.53, "BEEF-vdW": -1.64}]}, {"quantity": "the change of work function, in eV", "methods_and_checks": ["Plane-wave PAW DFT in VASP 6.6.1, at 0 K with no vibrations. rev-vdW-DF2 relaxed the structures, and r²SCAN+rVV10, optB88-vdW and BEEF-vdW are single points on those. These calculations missed our marks against measured monolayers, as their changes of work function are off by 69 to 87%, mostly too negative, and their energies are unchecked. A second, harder search of 55 random layers found a packing over 0.1 eV lower for 3 of them, by up to 0.3 eV (16%). It moved their changes of work function, which depend strongly on the packing, by about 0.14 eV (12%) on average, and by up to 1.6 eV."], "members": [{"member": "R–COOH → RCOO* + H*", "rev-vdW-DF2": -2.81, "r²SCAN+rVV10": -2.89, "optB88-vdW": -2.82, "BEEF-vdW": -2.75}, {"member": "R–NH₂ → RNH₂*", "note": "Not every molecule has a bond to the face, going by distances.", "rev-vdW-DF2": -2.84, "r²SCAN+rVV10": -2.89, "optB88-vdW": -2.86, "BEEF-vdW": -2.84}, {"member": "R–OH → RO* + H*", "rev-vdW-DF2": -1.35, "r²SCAN+rVV10": -1.35, "optB88-vdW": -1.35, "BEEF-vdW": -1.28}, {"member": "R–PO(OH)₂ → RPO₃H* + H*", "note": "A proton has passed between the cell's heads, which hold 0 and 2 acidic H, so the equation gives only their average form.", "rev-vdW-DF2": -2.68, "r²SCAN+rVV10": -2.74, "optB88-vdW": -2.68, "BEEF-vdW": -2.62}, {"member": "R–SH → RS* + H*", "rev-vdW-DF2": -1.9, "r²SCAN+rVV10": -1.9, "optB88-vdW": -1.91, "BEEF-vdW": -1.83}, {"member": "R–SO₃H → RSO₃* + H*", "rev-vdW-DF2": -2.44, "r²SCAN+rVV10": -2.49, "optB88-vdW": -2.44, "BEEF-vdW": -2.37}], "agreement": {"margin": 0.3, "all methods": {"on_each_member's_sign": {"agree": 6, "disagree": 0}, "on_each_pair's_order": {"agree": 11, "disagree": 0, "too_close_to_tell": 4}}, "r²SCAN+rVV10 against rev-vdW-DF2": {"on_each_member's_sign": {"agree": 6, "disagree": 0}, "on_each_pair's_order": {"agree": 11, "disagree": 0, "too_close_to_tell": 4}, "mean_difference": -0.04, "mean_absolute_difference_as_percent_of_the_mean_size": 1.7, "mean_absolute_difference_in_changes_between_members_as_percent_of_their_mean_size": 5.6}, "optB88-vdW against rev-vdW-DF2": {"on_each_member's_sign": {"agree": 6, "disagree": 0}, "on_each_pair's_order": {"agree": 11, "disagree": 0, "too_close_to_tell": 4}, "mean_difference": -0.00667, "mean_absolute_difference_as_percent_of_the_mean_size": 0.3, "mean_absolute_difference_in_changes_between_members_as_percent_of_their_mean_size": 1.3}, "BEEF-vdW against rev-vdW-DF2": {"on_each_member's_sign": {"agree": 6, "disagree": 0}, "on_each_pair's_order": {"agree": 11, "disagree": 0, "too_close_to_tell": 4}, "mean_difference": 0.055, "mean_absolute_difference_as_percent_of_the_mean_size": 2.4, "mean_absolute_difference_in_changes_between_members_as_percent_of_their_mean_size": 3.7}}}]}